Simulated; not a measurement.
{"property": "the segregation of a surface solute to a step, and its effect on the step's energy", "crystal": "fcc Co", "terrace": "(111)", "step": "the B step (close-packed, with a triangular microfacet)", "guest": "In", "series": ["Solutes at the B step (close-packed, with a triangular microfacet) on fcc Co(111), by the guest", "In as a solute at steps, by the surface and its step"], "method": "Plane-wave PAW DFT in VASP 6.6.1, in r²SCAN+rVV10, PBEsol and RPBE, with the datasets Co and In_d (made for PBE), a cutoff of 400 eV and 0.3 eV of first-order Methfessel–Paxton smearing, from which the energies are extrapolated to none. In rVV10, b is 11.95. PBEsol relaxed the atoms, keeping their symmetry, until no force passed 0.020 eV/Å, with rough real-space projectors and 12 k-points in the whole zone. Each method's energy is a single point on that structure, stretched to the method's own bulk lattice, on 20 k-points in PBEsol and as dense a mesh in the others. The host began ferromagnetic, with collinear spins. The guest began with no moment. The guest's moment is that within its PAW sphere, and is positive along the magnetisation. There is no spin–orbit, zero-point or thermal term. No reconstruction was tried, though some real faces and edges have one. The slab is a (332) vicinal face of 81 atoms, about 5 layers thick with its lowest 39 atoms held, whose terraces are 11.3 Å wide. It has one guest in each 7.3 Å along the steps. All sites share that cell and k-mesh, and the single points have a dipole correction.", "definitions": "The guest took the place of one Co atom in the top layer: in the terrace's middle, in the step's edge, or in its foot, which is the lower terrace's first bare row. It was also added against the step, where the next row would begin, and in each sort of hollow in the terrace's middle. Those slabs have one more Co atom, which is counted at the bulk metal's energy, as if it came from a kink. Deeper sites, kinks and pairs of guests weren't tried, and any of them may lie lower. The binding is the lowest energy in the terrace's middle less the lowest at the step, so a positive one means that the guest gathers at steps. The ratio of occupancies is the Boltzmann factor of that alone, for dilute guests in equilibrium. The change in the step's energy is for moving one guest from the terraces to each 7.3 Å of step. Distances are PBEsol's, with the edge and the terrace's plane taken at the unrelaxed sites, and neighbours' coordinates are along the step, across it towards the lower terrace, and up from the terrace. A change in the work function is from the clean slab's, is converged only to about 0.04 eV, and is left out where a run's density hadn't settled enough for that.", "known_errors": "This method missed our check against 30 observations of whether a guest gathers at steps, which asked it to beat always guessing steps. The sign of r²SCAN+rVV10's binding was right in 27 of the 29 that it was run on, and PBEsol's and RPBE's in 28 of 30, exactly as many as by that guess. Every wrong sign was that of a binding within about 0.06 eV of zero, and r²SCAN+rVV10's for Fe in Pt compared unlike magnetic states. The test is weak: only two of the observed guests stay on terraces, several were seen as rows and not as single atoms, and it doesn't test the binding's size. Those counts are for our usual k-mesh. On a denser one, r²SCAN+rVV10's binding of S on Cu(100) goes from just under zero to 0.02 eV, which makes that sign wrong too. The cell's size is the largest numerical error that we found. In PBEsol tests of guests on Cu, Mo and Ru, terraces about 1.5 times as wide moved the binding by 0.01 to 0.12 eV, which is 5 to 40% of those over 0.1 eV. From five to seven layers, that of Cu in Mo ranged from 0.30 to 0.35 eV. From five to eight, that of In in Cu fell from 0.13 to 0.09 eV, though on a denser k-mesh only from 0.11 to 0.10. Denser meshes moved four guests' bindings by at most 0.02 eV (17%), but that of S on a thinner slab of Cu(100) from 0.03 to 0.06 eV. For 40 guests on Cu and Ag that we chose for their sensitivity to the mesh, one 1.4 times as dense each way as our usual one moved the bindings by a median of 0.03 eV and by at most 0.05 eV, and those over 0.1 eV by 4 to 30%. On Al, a mesh 1.7 times as dense each way as our usual one moved them by up to 0.05 eV, which took that of Ag from 0.25 to 0.20 eV (20%). Relaxing in each method moved those of In and O on Cu, which have no spin, by under 0.01 eV (5%). In r²SCAN+rVV10 it lowered that of Mo in Cu, whose moment differs between methods, by 0.03 eV (19%). Randomly moved starts found no lower site in four cases. For cobalt, r²SCAN+rVV10 may be unreliable. Unlike PBEsol, RPBE and the LDA, it puts the fcc crystal below the hcp one in our runs, and its energies of steps on fcc Co(100) are 53 to 71% above PBEsol's.", "binding_to_the_step_eV": {"r²SCAN+rVV10": 0.38, "PBEsol": 0.34, "RPBE": 0.33}, "agreement": "The methods agree on its sign, and their range is 16% of their mean.", "energies_relative_to_that_in_the_terrace_eV": {"in the edge": {"r²SCAN+rVV10": -0.38, "PBEsol": -0.34, "RPBE": -0.33}, "in the foot": {"r²SCAN+rVV10": 1.53, "PBEsol": 1.44, "RPBE": 1.35}, "added against the step": {"r²SCAN+rVV10": -0.17, "PBEsol": -0.13, "RPBE": -0.16}, "added on the terrace": {"r²SCAN+rVV10": 0.32, "PBEsol": 0.38, "RPBE": 0.13}}, "lowest_at_the_step": {"r²SCAN+rVV10": "in the edge", "PBEsol": "in the edge", "RPBE": "in the edge"}, "check_of_the_k_mesh": "On the relaxations' mesh, which is about 1.5 times as coarse each way, PBEsol's binding changes by +15 meV (4%), and its energies relative to the terrace by up to 21 meV. The values' own mesh usually errs by much less.", "log10_of_the_ratio_of_the_best_step_site's_occupancy_to_the_best_terrace_site's": {"25 °C": {"r²SCAN+rVV10": 6.5, "PBEsol": 5.8, "RPBE": 5.5}, "200 °C": {"r²SCAN+rVV10": 4.1, "PBEsol": 3.6, "RPBE": 3.5}, "400 °C": {"r²SCAN+rVV10": 2.9, "PBEsol": 2.6, "RPBE": 2.5}}, "change_in_the_step's_energy_at_this_coverage_meV_per_ang": {"r²SCAN+rVV10": -51, "PBEsol": -47, "RPBE": -43}, "clean_step_energy_from_thicker_slabs_meV_per_ang": {"r²SCAN+rVV10": 178, "PBEsol": 191, "RPBE": 150}, "sites": [{"site": 1, "place": "in the terrace", "nearest_atoms": "6 Co of the terrace at 2.61 Å and 3 Co beneath the surface at 3.05 to 3.07 Å", "above_the_terrace's_plane_ang": 0.74, "energy_relative_to_that_in_the_terrace_eV": {"r²SCAN+rVV10": 0.0, "PBEsol": 0.0, "RPBE": 0.0}, "moment_muB": {"r²SCAN+rVV10": -0.1, "PBEsol": -0.1, "RPBE": -0.1}, "neighbours_from_the_guest_ang": ["Co 1.25 2.15 -0.78", "Co 2.49 0.00 -0.78", "Co -2.49 0.00 -0.78", "Co -1.25 2.15 -0.78", "Co 1.25 -2.17 -0.75", "Co -1.25 -2.17 -0.75", "Co 0.00 -1.41 -2.70", "Co 1.23 0.71 -2.72", "Co -1.23 0.71 -2.72"]}, {"site": 2, "place": "in the edge", "nearest_atoms": "2 Co of the edge at 2.58 Å, 2 Co of the foot at 2.71 Å, 2 Co of the terrace at 2.73 Å and 1 Co beneath the surface at 2.88 Å", "beyond_the_edge_ang": 0.24, "above_the_edge_ang": 0.38, "energy_relative_to_that_in_the_terrace_eV": {"r²SCAN+rVV10": -0.38, "PBEsol": -0.34, "RPBE": -0.33}, "moment_muB": {"r²SCAN+rVV10": -0.1, "PBEsol": -0.1, "RPBE": -0.1}, "neighbours_from_the_guest_ang": ["Co 2.52 -0.33 -0.48", "Co -2.51 -0.33 -0.48", "Co -1.24 0.50 -2.36", "Co 1.24 0.50 -2.36", "Co -1.23 -2.40 -0.42", "Co 1.23 -2.40 -0.42", "Co 0.00 -1.66 -2.36"]}, {"site": 3, "place": "in the foot", "nearest_atoms": "2 Co of the terrace at 2.51 Å, 2 Co of the edge at 2.52 Å, 2 Co of the foot at 2.53 Å and 5 Co beneath the surface at 2.66 to 2.79 Å", "beyond_the_edge_ang": 0.87, "above_the_edge_ang": -1.71, "energy_relative_to_that_in_the_terrace_eV": {"r²SCAN+rVV10": 1.53, "PBEsol": 1.44, "RPBE": 1.35}, "moment_muB": {"r²SCAN+rVV10": -0.1, "PBEsol": -0.1, "RPBE": -0.1}, "neighbours_from_the_guest_ang": ["Co 1.30 2.12 -0.33", "Co -1.30 2.12 -0.33", "Co 1.33 -1.10 1.84", "Co -1.33 -1.10 1.84", "Co 2.52 -0.12 -0.18", "Co -2.52 -0.12 -0.18", "Co 1.26 -2.33 -0.24", "Co -1.26 -2.33 -0.24", "Co 1.25 0.58 -2.30", "Co -1.25 0.58 -2.30", "Co 0.00 -1.58 -2.30"]}, {"site": 4, "place": "added against the step", "nearest_atoms": "2 Co of the terrace at 2.64 Å, 2 Co of the edge at 2.69 Å and 1 Co of the foot at 2.73 Å", "beyond_the_edge_ang": 2.3, "above_the_edge_ang": 0.22, "energy_relative_to_that_in_the_terrace_eV": {"r²SCAN+rVV10": -0.17, "PBEsol": -0.13, "RPBE": -0.16}, "moment_muB": {"r²SCAN+rVV10": -0.1, "PBEsol": -0.1, "RPBE": -0.1}, "neighbours_from_the_guest_ang": ["Co -1.25 0.57 -2.26", "Co 1.25 0.57 -2.26", "Co -1.23 -2.38 -0.29", "Co 1.23 -2.38 -0.29", "Co 0.00 -1.59 -2.22"]}, {"site": 5, "place": "added on the terrace, in an fcc hollow", "nearest_atoms": "3 Co of the terrace at 2.64 to 2.65 Å", "above_the_terrace's_plane_ang": 2.18, "energy_relative_to_that_in_the_terrace_eV": {"r²SCAN+rVV10": 0.32, "PBEsol": 0.38, "RPBE": 0.13}, "moment_muB": {"r²SCAN+rVV10": -0.2, "PBEsol": -0.1, "RPBE": -0.1}, "neighbours_from_the_guest_ang": ["Co 0.00 -1.42 -2.23", "Co 1.24 0.71 -2.23", "Co -1.24 0.71 -2.23"]}, {"site": 6, "place": "added on the terrace, in an hcp hollow", "nearest_atoms": "3 Co of the terrace at 2.65 Å", "above_the_terrace's_plane_ang": 2.19, "energy_above_this_place's_lowest_in_the_relaxations_eV": {"PBEsol": 0.01}, "moment_muB": {"PBEsol": -0.1}}], "clean_slab_in_PBEsol": {"work_function_eV": 4.91, "atom_of_the_terrace": {"neighbours_within_2.9_ang": 9, "filled_d_states'_centre_relative_to_the_Fermi_level_eV": -2.08}, "atom_of_the_foot": {"neighbours_within_2.9_ang": 11, "filled_d_states'_centre_relative_to_the_Fermi_level_eV": -2.21}, "atom_of_the_edge": {"neighbours_within_2.9_ang": 7, "filled_d_states'_centre_relative_to_the_Fermi_level_eV": -2.0}}, "bulk_lattices_ang": {"r²SCAN+rVV10": {"a": 3.503}, "PBEsol": {"a": 3.462}, "RPBE": {"a": 3.552}}, "bulk_moments_muB": {"r²SCAN+rVV10": 1.88, "PBEsol": 1.62, "RPBE": 1.7}, "run_times": ["r²SCAN+rVV10 fit of a bulk lattice, in VASP (1 atoms): 258 s on 16 vCPUs (AMD EPYC).", "PBEsol fit of a bulk lattice, in VASP (1 atoms): 46 s on 16 vCPUs (Intel Xeon).", "RPBE fit of a bulk lattice, in VASP (1 atoms): 104 s on 16 vCPUs (AMD EPYC).", "PBEsol relaxation of a slab, in VASP, which ended unfinished, 2 runs (27 atoms): 2,250 to 3,512 s each on 16 vCPUs (AMD EPYC).", "PBEsol relaxation of a slab, in VASP (27 atoms): 654 s on 16 vCPUs (AMD EPYC).", "PBEsol relaxation of a slab, in VASP, 6 runs (81 to 82 atoms): 2,474 to 5,665 s each on 32 vCPUs (AMD EPYC).", "PBEsol single point of a slab, in VASP, 7 runs (81 to 82 atoms): 3,409 to 5,788 s each on 32 vCPUs (AMD EPYC).", "r²SCAN+rVV10 single point of a slab, in VASP, 5 runs (81 to 82 atoms): 4,616 to 6,906 s each on 32 vCPUs (AMD EPYC, Intel Xeon).", "RPBE single point of a slab, in VASP, 5 runs (81 to 82 atoms): 4,076 to 4,634 s each on 32 vCPUs (AMD EPYC, Intel Xeon)."]}